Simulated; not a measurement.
{"formula": "CaFeRhC2", "space_group": "I-4m2", "property": "orbital make-up of the electronic states", "method": {"name": "r²SCAN, with Löwdin's projections of the states", "program": "our DFT code", "known_error": "In our tests on 61 crystals, our DFT code and VASP agreed within 0.05 eV on a centre and 1 point on a share nine times in ten, but another choice of orbitals often changes a share by 10 to 60% of itself, and typically moves a centre by 0.1 eV, or by 0.3 for an early metal's d and 0.7 for a metal's p."}, "notes": ["Our DFT code projects the states on free atoms' orbitals, made orthogonal by Löwdin's method, and our own script averages over energy, so counts and shares are approximate.", "A shell's centre is the mean energy of the middle 80% of its filled states, over all its element's atoms, and its marks are the means around their 10% and 90% points. Its count includes its share of the bonds, so a formally empty shell has one too.", "Energies are from the Fermi level, and states are counted down to −12 eV, or −17 for C 2p. A shell may have gaps between its marks, so its centre is a mean and needn't be a level. Weight in a distant band can pull a mark far out, and the centre too.", "Densities of states are of both spins, and are converged to about 5%, except beside narrow peaks and in dips. Those at the Fermi level are averaged over about 0.1 eV, so beside a steep edge they take in its tail.", "The rest of the states lies in shells that aren't named, such as most elements' outer s, or in no orbital, as between the atoms. Most metals' empty p shells aren't projected on, so their neighbours' counts and shares take in part of that weight.", "The empty d shell of Ca is projected on for the shares, and not for the counts.", "The d shell of Ca is wide enough to take in part of the neighbours' states, so its weight at the Fermi level can be too high.", "The remaining notes are on the crystal's structure and ground state.", "r²SCAN can give a metal moments that are too large, or that the real one lacks, and can choose the wrong order."], "caution": "The crystal's structure or ground state is in some doubt; see the notes after the results.", "structure": {"cell": {"a": 3.569, "c": 10.209}, "sites": [["Ca", "2a", 0, 0, 0], ["Fe", "2c", 0, 0.5, 0.25], ["Rh", "2d", 0, 0.5, 0.75], ["C", "4e", 0, 0, 0.3407]], "relaxed_in": "r²SCAN", "starting_structure": "a guess, made by putting other elements into a known structure and scaling its cell"}, "values": {"filled_shells": {"Fe 3d": {"electrons_per_atom": 6.7, "centre_eV": -2.44, "lower_mark_eV": -5.2, "upper_mark_eV": -0.7}, "Rh 4d": {"electrons_per_atom": 7.7, "centre_eV": -4.36, "lower_mark_eV": -6.6, "upper_mark_eV": -1.3}, "C 2p": {"electrons_per_atom": 3.4, "centre_eV": -4.57, "lower_mark_eV": -6.6, "upper_mark_eV": -1.4}}, "states_at_the_fermi_level_per_eV_per_atom": 0.28, "mean_states_per_eV_per_atom_in_ranges_from_the_fermi_level": {"−1.5 to 0 eV": 0.56, "−0.3 to 0 eV": 0.3, "0 to 0.3 eV": 0.28, "0 to 1.5 eV": 0.49}, "shares_at_the_fermi_level_percent": {"Fe 3d": 43, "C 2p": 25, "Rh 4d": 14, "Ca 3d": 10, "the rest": 8}, "states_at_the_fermi_level_per_eV_per_atom_of_its_element": {"Ca 3d": 0.14, "Fe 3d": 0.6, "Rh 4d": 0.2, "C 2p": 0.18}}, "ground_state": {"method": "r²SCAN", "program": "our DFT code", "energy_above_hull_meV_per_atom": 361, "magnetic_order": "antiferromagnetic"}, "notes_on_the_results": {"notes": ["Within 1.5 eV of the Fermi level the density of states, per eV and atom and averaged over about 0.1 eV, is highest (0.89) at +1.10 eV. Within 1.5 eV of the Fermi level it is lowest (0.28) at the Fermi level.", "The remaining notes are on the crystal's structure and ground state.", "In its magnetic order, a distortion strains the crystal by up to 1.6% and shifts atoms by up to 0.08 Å, which is averaged out in the structure that is given."]}, "run_times": {"this_property": ["Our DFT code, r²SCAN single point with density of states, 2 runs (10 atoms, 726 k-points, 3,610-point k-mesh for the density of states, spin-polarised): 2.2 to 2.5 min each on 16 vCPUs (AMD EPYC).", "Of these, the runs added for the analysis of the shells (methods run: r²SCAN) used 39 vCPU-minutes.", "Of these, the runs added for the analysis of the Fermi level (methods run: r²SCAN) used 35 vCPU-minutes.", "A calculation may also rest on runs that weren't added for it."]}}